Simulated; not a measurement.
{"series": "Wet etching by water, helped by NH₃, with 3 further water molecules: M(OH) with three M′H₃ groups, one of which leaves", "what_changes": "the elements M and M′", "about": "These values are gathered from the members' own records, and the series may have further members that aren't given here. A pair of members is compared in the methods that have both. The methods disagree on it if two put it in opposite orders, each by more than any stated margin, and it's otherwise too close to tell if one is within that margin. Signs are counted likewise. A percentage is null where the mean size is within the margin. Agreement between methods doesn't show that they're right.", "quantities": [{"quantity": "the free-energy barrier at 25 °C, in kJ/mol, as the largest rise from the separate reactants, their complex or an intermediate", "methods_and_checks": ["Each cluster is a free molecule, whose name gives the bond that breaks after a dash, or as atoms 1 and 2 of its SMILES, and one step's rate isn't a film's etch rate. The functionals' values are def2-TZVPD single points by PySCF 2.15.1, in SMD water unless another continuum is named, on B3LYP-D4's structures, which a learned potential proposed, and with B3LYP-D4's vibrations. Any CCSD(T) is Psi4 1.11's DLPNO, with MP2's correction to the basis limit and ωB97M-V's solvation. The separate reactants are the cluster alone, and the etchant with its waters, each at 1 mol/L but for water, which is pure. Every method's barrier is along the path whose top is the lowest found by ωB97M-V, though it may start from a minimum beside that path, and every method's highest free energy is on that same path, which needn't be the lowest by the other methods. These calculations missed their check against measurements. ωB97M-V's barriers are 13 kJ/mol (17%) off on average for molecules in water, and order 49 of 53 clearly different pairs rightly, but its differences are about as far off as the measured ones are large. Against films' etch rates it's 27 kJ/mol (30%) off for Si, Ge and their compounds, and 44 (54%) too low for metals' oxides. It orders only 24 of 35 clear pairs of films rightly, and wrongly makes nitride faster than silica in dilute HF, and Ge slower than Si in H₂O₂.", "Water's own path also runs in such a bath, so a barrier above water's doesn't mean that this etchant slows the step."], "members": [{"member": "Si(SiH₃)₂(OH)–SiH₃", "note": "Direct.", "ωB97M-V": 65.8, "PBE0-D3(BJ)": 60.9, "r²SCAN-D4": 56.6, "LC-ωPBE-D3(BJ)": 68.7, "ωB97M-V in C-PCM": 64.9}, {"member": "Si(GeH₃)₂(OH)–GeH₃", "note": "Direct.", "ωB97M-V": 56.4, "PBE0-D3(BJ)": 53.3, "r²SCAN-D4": 44.4, "LC-ωPBE-D3(BJ)": 60.3, "ωB97M-V in C-PCM": 54.2}, {"member": "Ge(SiH₃)₂(OH)–SiH₃", "note": "Associative.", "ωB97M-V": 126.1, "PBE0-D3(BJ)": 117.2, "r²SCAN-D4": 114.3, "LC-ωPBE-D3(BJ)": 130.3, "ωB97M-V in C-PCM": 130.1}, {"member": "Ge(GeH₃)₂(OH)–GeH₃", "note": "Associative.", "ωB97M-V": 118.0, "PBE0-D3(BJ)": 108.9, "r²SCAN-D4": 94.4, "LC-ωPBE-D3(BJ)": 119.8, "ωB97M-V in C-PCM": 119.2}], "agreement": {"margin": 4.0, "all methods": {"on_each_member's_sign": {"agree": 4, "disagree": 0}, "on_each_pair's_order": {"agree": 6, "disagree": 0}}, "PBE0-D3(BJ) against ωB97M-V": {"on_each_member's_sign": {"agree": 4, "disagree": 0}, "on_each_pair's_order": {"agree": 6, "disagree": 0}, "mean_difference": -6.5, "mean_absolute_difference_as_percent_of_the_mean_size": 7.1, "mean_absolute_difference_in_changes_between_members_as_percent_of_their_mean_size": 8.4}, "r²SCAN-D4 against ωB97M-V": {"on_each_member's_sign": {"agree": 4, "disagree": 0}, "on_each_pair's_order": {"agree": 6, "disagree": 0}, "mean_difference": -14.1, "mean_absolute_difference_as_percent_of_the_mean_size": 15.5, "mean_absolute_difference_in_changes_between_members_as_percent_of_their_mean_size": 16.6}, "LC-ωPBE-D3(BJ) against ωB97M-V": {"on_each_member's_sign": {"agree": 4, "disagree": 0}, "on_each_pair's_order": {"agree": 6, "disagree": 0}, "mean_difference": 3.2, "mean_absolute_difference_as_percent_of_the_mean_size": 3.5, "mean_absolute_difference_in_changes_between_members_as_percent_of_their_mean_size": 3.1}, "ωB97M-V in C-PCM against ωB97M-V": {"on_each_member's_sign": {"agree": 4, "disagree": 0}, "on_each_pair's_order": {"agree": 6, "disagree": 0}, "mean_difference": 0.525, "mean_absolute_difference_as_percent_of_the_mean_size": 2.3, "mean_absolute_difference_in_changes_between_members_as_percent_of_their_mean_size": 7.9}}}, {"quantity": "the path's highest free energy above the separate reactants at 25 °C, in kJ/mol", "methods_and_checks": ["Each cluster is a free molecule, whose name gives the bond that breaks after a dash, or as atoms 1 and 2 of its SMILES, and one step's rate isn't a film's etch rate. The functionals' values are def2-TZVPD single points by PySCF 2.15.1, in SMD water unless another continuum is named, on B3LYP-D4's structures, which a learned potential proposed, and with B3LYP-D4's vibrations. Any CCSD(T) is Psi4 1.11's DLPNO, with MP2's correction to the basis limit and ωB97M-V's solvation. The separate reactants are the cluster alone, and the etchant with its waters, each at 1 mol/L but for water, which is pure. Every method's barrier is along the path whose top is the lowest found by ωB97M-V, though it may start from a minimum beside that path, and every method's highest free energy is on that same path, which needn't be the lowest by the other methods. These calculations missed their check against measurements. ωB97M-V's barriers are 13 kJ/mol (17%) off on average for molecules in water, and order 49 of 53 clearly different pairs rightly, but its differences are about as far off as the measured ones are large. Against films' etch rates it's 27 kJ/mol (30%) off for Si, Ge and their compounds, and 44 (54%) too low for metals' oxides. It orders only 24 of 35 clear pairs of films rightly, and wrongly makes nitride faster than silica in dilute HF, and Ge slower than Si in H₂O₂.", "Water's own path also runs in such a bath, so a barrier above water's doesn't mean that this etchant slows the step."], "members": [{"member": "Si(SiH₃)₂(OH)–SiH₃", "ωB97M-V": 65.8, "PBE0-D3(BJ)": 60.9, "r²SCAN-D4": 56.6, "LC-ωPBE-D3(BJ)": 68.7, "ωB97M-V in C-PCM": 64.9}, {"member": "Si(GeH₃)₂(OH)–GeH₃", "ωB97M-V": 56.4, "PBE0-D3(BJ)": 53.3, "r²SCAN-D4": 44.4, "LC-ωPBE-D3(BJ)": 60.3, "ωB97M-V in C-PCM": 54.2}, {"member": "Ge(SiH₃)₂(OH)–SiH₃", "ωB97M-V": 126.1, "PBE0-D3(BJ)": 117.2, "r²SCAN-D4": 114.3, "LC-ωPBE-D3(BJ)": 130.3, "ωB97M-V in C-PCM": 130.1}, {"member": "Ge(GeH₃)₂(OH)–GeH₃", "ωB97M-V": 118.0, "PBE0-D3(BJ)": 108.9, "r²SCAN-D4": 94.4, "LC-ωPBE-D3(BJ)": 119.8, "ωB97M-V in C-PCM": 119.2}], "agreement": {"margin": 4.0, "all methods": {"on_each_member's_sign": {"agree": 4, "disagree": 0}, "on_each_pair's_order": {"agree": 6, "disagree": 0}}, "PBE0-D3(BJ) against ωB97M-V": {"on_each_member's_sign": {"agree": 4, "disagree": 0}, "on_each_pair's_order": {"agree": 6, "disagree": 0}, "mean_difference": -6.5, "mean_absolute_difference_as_percent_of_the_mean_size": 7.1, "mean_absolute_difference_in_changes_between_members_as_percent_of_their_mean_size": 8.4}, "r²SCAN-D4 against ωB97M-V": {"on_each_member's_sign": {"agree": 4, "disagree": 0}, "on_each_pair's_order": {"agree": 6, "disagree": 0}, "mean_difference": -14.1, "mean_absolute_difference_as_percent_of_the_mean_size": 15.5, "mean_absolute_difference_in_changes_between_members_as_percent_of_their_mean_size": 16.6}, "LC-ωPBE-D3(BJ) against ωB97M-V": {"on_each_member's_sign": {"agree": 4, "disagree": 0}, "on_each_pair's_order": {"agree": 6, "disagree": 0}, "mean_difference": 3.2, "mean_absolute_difference_as_percent_of_the_mean_size": 3.5, "mean_absolute_difference_in_changes_between_members_as_percent_of_their_mean_size": 3.1}, "ωB97M-V in C-PCM against ωB97M-V": {"on_each_member's_sign": {"agree": 4, "disagree": 0}, "on_each_pair's_order": {"agree": 6, "disagree": 0}, "mean_difference": 0.525, "mean_absolute_difference_as_percent_of_the_mean_size": 2.3, "mean_absolute_difference_in_changes_between_members_as_percent_of_their_mean_size": 7.9}}}]}